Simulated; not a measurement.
{"material": "Pm-3n V₃Sb(100) on P4₂/nmc ZrO₂(001)", "family": "metals on semiconductors and insulators", "design": {"substrate": "ZrO2 P4_2/nmc", "film": "V3Sb", "fit": 1}, "method": "One abrupt interface between two stoichiometric slabs in vacuum, at 0 K, with the film strained to the substrate. Indices are on the axes of each space group's standard setting. Each crystal was relaxed beforehand in r²SCAN+rVV10 in VASP. The learned potential PET-MAD ranked its faces and endings, and with D3 chose the arrangement, and but for magnetic metals and some other magnets set the film's thinning and inner displacements and each slab's far face, which DFT holds as they are. r²SCAN+rVV10 in our DFT code (PAW, 480 eV, dipole correction) relaxed up to 6 Å on each side of the interface, and the same atoms of each slab alone, for up to three pairs of endings. The values are those of the pair with the highest work of separation less the cost of its two cuts, which is the potential's less what the bare slabs gain in DFT. Band edges are those of the unstrained bulk crystals in HSE06, plus any spin–orbit shift from r²SCAN in VASP, lined up by the atoms' potentials in each slab's middle, and followed to the interface along any field there.", "check_against_measurements": {"summary": "The barriers were compared with published measurements on 249 pairs, whatever face was measured and with a pair's two barriers related by its measured gap, and were 0.45 eV off for electrons and 0.53 for holes (root mean square), with the largest misses on wide gaps. Their differences between two substrates under one metal beat predicting none, though for electrons only narrowly without the gaps of over 5 eV, but those between two metals on one substrate didn't: they were 0.44 eV off against 0.38, though 70% of those measured at 0.2 eV or more had the right sign. The works were compared with those of 62 pairs, mostly from liquid drops on ceramics or glass and then raised by 28% (the median by which the solid metals' calculated surface energies exceed their liquids' measured surface tensions), and were 0.76 J/m² too high on average, most of all on nitrides, SiC and diamond, and their differences were worse than predicting none (1.04 against 0.54 J/m²). The dipole is unchecked. Where two metals' barriers were calculated to differ by 0.65 eV or more, the measured difference was typically a third of that, so a ranking of metals is the calculation's, and may not hold in real contacts. The 25 electron barriers that were calculated at 0.6 eV or less, with 1.5 eV or more for holes, were 0.5 eV too low on average. About a fifth of the library was added after this comparison: most of its magnets, ordered alloys and semimetals, every crystal of over 24 atoms, and those with Pr, Nd or a noble gas. Eleven electron barriers with those metals, seven of them Cr's, were then 0.77 eV off, or 0.43 without Cr on BN, which was 2.2 eV too low. Three more were stopped unfinished.", "properties": {"electron barrier": {"bar": "missed, with an error in a change of substrate of 0.63 eV, against a bar of 0.40 and 1.31 for predicting no change", "least_change_taken_as_resolved": "0.65 eV"}, "hole barrier": {"bar": "missed, with an error in a change of substrate of 0.80 eV, against a bar of 0.40 and 1.71 for predicting no change", "least_change_taken_as_resolved": "0.8 eV"}}, "failed": {"a barrier's change between two metals on one substrate": "an error of 0.44 eV, against a bar of 0.40 and 0.38 for predicting no change", "work of separation": "an error in a change of 1.04 J/m², against a bar of 0.45 and 0.54 for predicting no change"}}, "known_limit": "Against measurements of liquid metals on crystals with a gap, this method's works of separation did worse than predicting no change. They are those of ideal, clean faces, and can be many times the measured ones, above all on diamond, SiC and nitrides.", "warnings": ["Nothing tests how far the two crystals would react in time, or whether this interface could be grown. Other faces, endings or oxygen contents can give very different values."], "substrate": {"formula": "ZrO2", "space_group": "P4_2/nmc", "lattice_lengths_A": [3.596, 3.596, 5.201], "face": "(001)", "cells_in_the_ending": 1, "outer_planes_before_relaxing": "O, Zr at 1.0 Å, O at 2.1 Å, O at 2.6 Å", "on_the_relaxed_bare_face": "each element's outermost atom lies at a depth of 0.0 Å for O and 0.9 Å for Zr", "hse06_gap_eV": 5.69, "r2scan_rvv10_gap_without_spin_orbit_coupling_eV": 4.58, "spin_orbit_coupling_included": true, "bare_ionisation_energy_eV": 8.89, "bare_electron_affinity_eV": 3.2}, "film": {"formula": "V3Sb", "space_group": "Pm-3n", "lattice_lengths_A": [4.899, 4.899, 4.899], "face": "(100)", "cells_in_the_ending": 1, "outer_planes_before_relaxing": "V, V₂Sb at 1.2 Å, V at 2.4 Å", "on_the_relaxed_bare_face": "each element's outermost atom lies at a depth of 0.0 Å for V and 0.9 Å for Sb", "note": "The lattice lengths are the unstrained crystal's, and the bare levels the strained film's.", "bare_work_function_eV": 3.66}, "fit": "1 cell of V₃Sb(100) on 2 of ZrO₂(001), with [001] along [110], in 25.9 Å² and 62 atoms; the film is strained by +3.8% and +3.8% in the plane and −1.9% along its normal", "values": {"electron_barrier_eV": 1.32, "hole_barrier_eV": 4.37, "work_of_separation_J_per_m2": 2.22, "shortest_distance_across_A": 1.91, "interface_dipole_eV": -0.86}, "standard_errors": {}, "definitions": {"electron_barrier_eV": "The substrate's conduction edge less the Fermi level.", "hole_barrier_eV": "The Fermi level less the substrate's valence edge.", "work_of_separation_J_per_m2": "The energy to part the interface into two relaxed slabs, with the film still strained.", "shortest_distance_across_A": "The shortest distance between an atom of the substrate and one of the film.", "interface_dipole_eV": "How far joining raises the film's levels against the substrate's, from where a common vacuum level puts them."}, "search": ["the learned potential PET-MAD, with D3's dispersion, relaxed 32 placings of 2 pairs of endings, and has a work of separation of 2.40 J/m² for this one", "ZrO₂ ends, before relaxing and in one cell of its face, in O, Zr at 1.0 Å, O at 2.1 Å, O at 2.6 Å", "V₃Sb ends, before relaxing and in one cell of its face, in V, V₂Sb at 1.2 Å, V at 2.4 Å"], "other_endings": ["in the same DFT with V₃Sb ending in V₂Sb, V at 1.2 Å, V₂Sb at 2.4 Å, which ranks 0.61 J/m² behind: electron barrier 1.45 eV, hole barrier 4.25 eV, dipole −0.61 eV and work of separation 1.64 J/m², with a bare work function of 4.04 eV for V₃Sb and V–O nearest across (its joined cell's furthest atom, of O, moved 0.68 Å)"], "bonding": "shortest distance across 1.91 Å (V–O, the film's atom first); contacts within 1.17 times their covalent radii and 0.7 Å of both atoms' shortest: V–O 11.6 per nm² at 1.91–2.08 Å, Sb–Zr 3.9 per nm² at 3.23 Å, V–Zr 7.7 per nm² at 3.68–3.81 Å", "structure": {"cell_A": [[3.596, 3.596, 0.0], [-3.596, 3.596, 0.0], [0.0, 0.0, 43.2]], "symbols": "O Zr O O Zr O O Zr O O Zr O O Zr O O Zr O O Zr O O Zr O O Zr O O Zr O O Zr O O Zr O O Zr O O Zr O V V Sb V V V Sb V V V Sb V V V Sb V V V Sb V", "substrate_atoms": 42, "positions_from_the_learned_potential_A": [[-1.82, 3.6, 6.75], [1.78, 1.8, 7.7], [-0.02, 1.81, 8.64], [-1.81, 3.6, 9.37], [3.58, 3.6, 10.34], [-0.01, 1.8, 11.35], [-1.8, 3.6, 11.95], [1.8, 1.8, 12.96], [-0.0, 1.8, 14.0], [-1.8, 3.6, 14.52], [0.0, 0.0, 15.56], [-0.0, 1.8, 16.6], [-1.8, 3.6, 17.12], [1.8, 1.8, 18.16], [0.03, 1.88, 19.29], [-1.73, 3.7, 19.72], [-3.55, 3.61, 20.67], [-0.13, 1.7, 21.94], [-1.89, 3.5, 22.35], [1.73, 1.75, 23.32], [0.03, 1.62, 24.59], [1.78, 3.6, 6.75], [1.78, 5.4, 7.7], [-0.02, 5.4, 8.64], [1.78, 3.6, 9.37], [-0.02, 3.6, 10.34], [-0.01, 5.4, 11.35], [1.8, 3.6, 11.95], [1.8, 5.39, 12.96], [-0.0, 5.39, 14.0], [1.8, 3.6, 14.52], [-0.0, 3.6, 15.56], [-0.0, 5.39, 16.6], [1.8, 3.6, 17.12], [1.8, 5.39, 18.16], [-0.02, 5.71, 19.11], [1.71, 3.87, 19.92], [-0.05, 3.55, 20.89], [-0.5, 5.48, 21.61], [1.25, 3.69, 22.76], [-1.74, 1.84, 23.53], [-0.09, 5.91, 24.06], [-1.31, 3.79, 35.99], [0.25, 2.23, 36.01], [1.27, 4.81, 36.45], [-0.53, 6.62, 35.08], [0.37, 3.92, 33.88], [-1.42, 2.14, 33.89], [-2.33, 4.82, 33.78], [-0.53, 6.62, 32.67], [-1.39, 3.9, 31.44], [0.35, 2.16, 31.44], [1.28, 4.83, 31.44], [-0.53, 6.6, 30.24], [0.32, 3.9, 29.07], [-1.43, 2.14, 29.01], [-2.36, 4.83, 29.07], [-0.51, 6.57, 27.84], [-1.55, 3.8, 26.76], [0.39, 2.02, 26.57], [1.21, 4.67, 26.63], [-0.04, 7.04, 25.56]], "relaxed_positions_A": [[-1.82, 3.6, 6.75], [1.78, 1.8, 7.7], [-0.02, 1.81, 8.64], [-1.81, 3.6, 9.37], [3.58, 3.6, 10.34], [-0.01, 1.8, 11.35], [-1.8, 3.6, 11.95], [1.8, 1.8, 12.96], [0.0, 1.8, 14.0], [-1.8, 3.6, 14.52], [0.0, 0.0, 15.56], [0.0, 1.8, 16.6], [-1.8, 3.6, 17.12], [1.8, 1.8, 18.16], [0.03, 1.81, 19.25], [-1.73, 3.64, 19.71], [-3.55, 3.58, 20.66], [-0.16, 1.66, 21.91], [-1.89, 3.48, 22.35], [1.7, 1.72, 23.35], [0.01, 1.68, 24.6], [1.78, 3.6, 6.75], [1.78, 5.4, 7.7], [-0.02, 5.4, 8.64], [1.78, 3.6, 9.37], [-0.02, 3.6, 10.34], [-0.01, 5.4, 11.35], [1.8, 3.6, 11.95], [1.8, 5.39, 12.96], [0.0, 5.39, 14.0], [1.8, 3.6, 14.52], [0.0, 3.6, 15.56], [0.0, 5.39, 16.6], [1.8, 3.6, 17.12], [1.8, 5.39, 18.16], [-0.02, 5.67, 19.08], [1.7, 3.8, 19.87], [-0.06, 3.53, 20.91], [-0.51, 5.45, 21.57], [1.22, 3.66, 22.74], [-1.76, 1.83, 23.53], [-0.1, 5.87, 24.02], [-1.24, 3.83, 36.0], [0.33, 2.27, 36.02], [1.35, 4.85, 36.46], [-0.45, 6.66, 35.09], [0.44, 3.96, 33.88], [-1.34, 2.18, 33.9], [-2.25, 4.86, 33.79], [-0.45, 6.66, 32.68], [-1.31, 3.94, 31.45], [0.43, 2.2, 31.45], [1.36, 4.87, 31.45], [-0.44, 6.66, 30.24], [0.42, 3.94, 29.08], [-1.34, 2.19, 29.01], [-2.27, 4.88, 29.07], [-0.43, 6.65, 27.83], [-1.47, 3.9, 26.71], [0.49, 2.05, 26.59], [1.28, 4.74, 26.64], [0.02, 7.06, 25.51]], "largest_force_eV_per_A": 0.039}, "run_times": ["structure search with the learned potential PET-MAD and D3 (62 atoms): 155 s on 16 vCPUs (Intel Xeon).", "r²SCAN+rVV10 potentials and edges of a bulk crystal in our DFT code (6 atoms): 4 s on 16 vCPUs (AMD EPYC).", "HSE06 band edges of a bulk crystal in our DFT code (6 atoms): 6 s on 16 vCPUs (AMD EPYC).", "r²SCAN+rVV10 relaxation of a slab in our DFT code, 5 runs (20 to 62 atoms): 49 to 298 s each on 16 vCPUs (AMD EPYC, Intel Xeon).", "r²SCAN+rVV10 single point of a slab in our DFT code, 5 runs (20 to 62 atoms): 21 to 90 s each on 16 vCPUs (AMD EPYC, Intel Xeon)."]}